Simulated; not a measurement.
{"series": "On the (10-14) face of a dichloride of the CdCl₂ type, a metal atom takes 2 SMe₂", "what_changes": "the compound", "about": "These values are gathered from the members' own records, and the series may have further members that aren't given here. A pair of members is compared in the methods that have both. The methods disagree on it if two put it in opposite orders, each by more than any stated margin, and it's otherwise too close to tell if one is within that margin. Signs are counted likewise. A percentage is null where the mean size is within the margin. Agreement between methods doesn't show that they're right.", "quantities": [{"quantity": "the energy of the whole removal from this site, in eV", "methods_and_checks": ["A model of a step in thermal atomic layer etching. Materials and reagents are varied systematically, so this pair needn't be a known or workable etch. Each value is the energy of its equation's right side less the left, so a large positive one is a very unfavourable step. What isn't in square brackets is a gas. Each gas is the one written molecule, though some would condense or form dimers, as those of Al and Ga do strongly. Plane-wave PAW DFT, with no zero-point terms. Learned potentials proposed the structures, r²SCAN+rVV10 converged them, and any other method is a single point on those. RPBE has no dispersion term, so can put a state that dispersion binds, as it does a large adsorbed molecule, far too high. This sort of step hasn't been checked against measurements on surfaces. With two or more ligands on the atom, one search alone can miss a far lower form. "], "members": [{"member": "MgCl₂", "note": "[surface] + 2 SMe₂ → [vacancy] + MgCl₂(SMe₂)₂.", "r²SCAN+rVV10": 1.39, "HSE06-D3(BJ)": 1.5, "rev-vdW-DF2": 1.3, "RPBE": 0.73, "ωB97M-V": 1.52}, {"member": "MnCl₂", "note": "[surface] + 2 SMe₂ → [vacancy] + MnCl₂(SMe₂)₂.", "r²SCAN+rVV10": 0.91, "HSE06-D3(BJ)": 1.18, "rev-vdW-DF2": 0.6, "RPBE": 0.01, "ωB97M-V": 1.25}, {"member": "NiCl₂", "note": "[surface] + 2 SMe₂ → [vacancy] + NiCl₂(SMe₂)₂. In r²SCAN+rVV10 another spin of NiCl₂(SMe₂)₂ lies within 0.3 eV, which the other methods didn't calculate and may prefer.", "r²SCAN+rVV10": 1.03, "HSE06-D3(BJ)": 1.1, "rev-vdW-DF2": 0.74, "RPBE": 0.12, "ωB97M-V": 1.35}], "agreement": {"margin": 0.03, "all methods but RPBE": {"on_each_member's_sign": {"agree": 3, "disagree": 0}, "on_each_pair's_order": {"agree": 2, "disagree": 1}}, "all methods": {"on_each_member's_sign": {"agree": 2, "disagree": 0, "too_close_to_tell": 1}, "on_each_pair's_order": {"agree": 2, "disagree": 1}}, "HSE06-D3(BJ) against r²SCAN+rVV10": {"on_each_member's_sign": {"agree": 3, "disagree": 0}, "on_each_pair's_order": {"agree": 2, "disagree": 1}, "mean_difference": 0.15, "mean_absolute_difference_as_percent_of_the_mean_size": 13.5, "mean_absolute_difference_in_changes_between_members_as_percent_of_their_mean_size": 41.7}, "rev-vdW-DF2 against r²SCAN+rVV10": {"on_each_member's_sign": {"agree": 3, "disagree": 0}, "on_each_pair's_order": {"agree": 3, "disagree": 0}, "mean_difference": -0.23, "mean_absolute_difference_as_percent_of_the_mean_size": 20.7, "mean_absolute_difference_in_changes_between_members_as_percent_of_their_mean_size": 45.8}, "ωB97M-V against r²SCAN+rVV10": {"on_each_member's_sign": {"agree": 3, "disagree": 0}, "on_each_pair's_order": {"agree": 3, "disagree": 0}, "mean_difference": 0.263, "mean_absolute_difference_as_percent_of_the_mean_size": 23.7, "mean_absolute_difference_in_changes_between_members_as_percent_of_their_mean_size": 43.7}, "RPBE against r²SCAN+rVV10": {"on_each_member's_sign": {"agree": 2, "disagree": 0, "too_close_to_tell": 1}, "on_each_pair's_order": {"agree": 3, "disagree": 0}, "mean_difference": -0.823, "mean_absolute_difference_as_percent_of_the_mean_size": 74.2, "mean_absolute_difference_in_changes_between_members_as_percent_of_their_mean_size": 52.1}}}, {"quantity": "the energy of the whole removal from the bulk crystal, in eV", "methods_and_checks": ["A model of a step in thermal atomic layer etching. Materials and reagents are varied systematically, so this pair needn't be a known or workable etch. Each value is the energy of its equation's right side less the left, so a large positive one is a very unfavourable step. What isn't in square brackets is a gas. Each gas is the one written molecule, though some would condense or form dimers, as those of Al and Ga do strongly. Plane-wave PAW DFT, with no zero-point terms. Learned potentials proposed the structures, r²SCAN+rVV10 converged them, and any other method is a single point on those. RPBE has no dispersion term, so can put a state that dispersion binds, as it does a large adsorbed molecule, far too high. This sort of step hasn't been checked against measurements on surfaces. With two or more ligands on the atom, one search alone can miss a far lower form. "], "members": [{"member": "MgCl₂", "note": "[Mg's share of the crystal] + 2 SMe₂ → MgCl₂(SMe₂)₂.", "r²SCAN+rVV10": 0.71, "HSE06-D3(BJ)": 0.8, "rev-vdW-DF2": 0.65, "RPBE": 0.28, "ωB97M-V": 0.83}, {"member": "MnCl₂", "note": "[Mn's share of the crystal] + 2 SMe₂ → MnCl₂(SMe₂)₂.", "r²SCAN+rVV10": 0.39, "HSE06-D3(BJ)": 0.58, "rev-vdW-DF2": 0.19, "RPBE": -0.2, "ωB97M-V": 0.64}, {"member": "NiCl₂", "note": "[Ni's share of the crystal] + 2 SMe₂ → NiCl₂(SMe₂)₂. In r²SCAN+rVV10 another spin of NiCl₂(SMe₂)₂ lies within 0.3 eV, which the other methods didn't calculate and may prefer.", "r²SCAN+rVV10": 0.22, "HSE06-D3(BJ)": 0.36, "rev-vdW-DF2": 0.02, "RPBE": -0.38, "ωB97M-V": 0.51}], "agreement": {"margin": 0.03, "all methods but RPBE": {"on_each_member's_sign": {"agree": 2, "disagree": 0, "too_close_to_tell": 1}, "on_each_pair's_order": {"agree": 3, "disagree": 0}}, "all methods": {"on_each_member's_sign": {"agree": 1, "disagree": 2}, "on_each_pair's_order": {"agree": 3, "disagree": 0}}, "HSE06-D3(BJ) against r²SCAN+rVV10": {"on_each_member's_sign": {"agree": 3, "disagree": 0}, "on_each_pair's_order": {"agree": 3, "disagree": 0}, "mean_difference": 0.14, "mean_absolute_difference_as_percent_of_the_mean_size": 31.8, "mean_absolute_difference_in_changes_between_members_as_percent_of_their_mean_size": 20.4}, "rev-vdW-DF2 against r²SCAN+rVV10": {"on_each_member's_sign": {"agree": 2, "disagree": 0, "too_close_to_tell": 1}, "on_each_pair's_order": {"agree": 3, "disagree": 0}, "mean_difference": -0.153, "mean_absolute_difference_as_percent_of_the_mean_size": 34.8, "mean_absolute_difference_in_changes_between_members_as_percent_of_their_mean_size": 28.6}, "ωB97M-V against r²SCAN+rVV10": {"on_each_member's_sign": {"agree": 3, "disagree": 0}, "on_each_pair's_order": {"agree": 3, "disagree": 0}, "mean_difference": 0.22, "mean_absolute_difference_as_percent_of_the_mean_size": 50.0, "mean_absolute_difference_in_changes_between_members_as_percent_of_their_mean_size": 34.7}, "RPBE against r²SCAN+rVV10": {"on_each_member's_sign": {"agree": 1, "disagree": 2}, "on_each_pair's_order": {"agree": 3, "disagree": 0}, "mean_difference": -0.54, "mean_absolute_difference_as_percent_of_the_mean_size": 122.7, "mean_absolute_difference_in_changes_between_members_as_percent_of_their_mean_size": 34.7}}}]}